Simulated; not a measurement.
{"formula": "La3IrGa3Sn2", "space_group": "P-62m", "property": "Bader charges", "method": {"name": "r²SCAN, with Bader's analysis of the density", "program": "our DFT code", "known_error": "In our tests on over 100 crystals, our DFT code's and VASP's mean charges of an element differed by 0.01 e in the median, and by about 0.3 e at most, in perchlorates, where our DFT code's match a calculation with all the electrons."}, "notes": ["A Bader charge is not an oxidation state: in a salt it's usually smaller, and in an alloy it also counts how the atoms share the space.", "Our own script averages the atoms' charges, and gives any maximum of the density on a bond between two like atoms of a non-metal or metalloid to those atoms.", "Electrons between the atoms, as in an electride, count as an atom's unless the density has a maximum there.", "The values leave out spin–orbit coupling."], "structure": {"cell": {"a": 7.574, "c": 4.494}, "sites": [["La", "3f", 0.387, 0, 0], ["Ir", "1a", 0, 0, 0], ["Ga", "3g", 0.7885, 0, 0.5], ["Sn", "2d", "1/3", "2/3", 0.5]], "relaxed_in": "r²SCAN", "starting_structure": "a guess, made by putting other elements into a known structure and scaling its cell"}, "values": {"mean_charges_e": {"La": 1.39, "Ir": -1.49, "Ga": -0.08, "Sn": -1.22}, "mean_basin_volumes_Å3": {"La": 23.5, "Ir": 25.9, "Ga": 20.2, "Sn": 33.1}}, "ground_state": {"method": "r²SCAN", "program": "our DFT code", "energy_above_hull_meV_per_atom": 81, "magnetic_order": "none"}, "run_times": {"this_property": ["Our DFT code, r²SCAN single point with Bader charges (9 atoms, 539 k-points): 40 s on 4 vCPUs (AMD EPYC)."]}}